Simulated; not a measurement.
{"formula": "MnAu4Al", "space_group": "C2/m", "property": "plasma frequency and Fermi velocity", "method": {"name": "r²SCAN", "program": "The DFT code and BoltzTraP2 26.3.1", "known_error": "In our tests on 28 metals, its plasma frequencies missed the measured ones by 13% in the median and were mostly too high, most of all in the magnets Fe and FeSn, at 1.7 and 2.6 times the measured."}, "notes": ["BoltzTraP2 interpolated the bands from 7352 irreducible k-points. The sums over the Fermi surface are at 300 K, without spin–orbit coupling. The plasma frequency is Drude's, unscreened. All electrons are taken to have one mean free path λ, which isn't calculated. Correlations that make electrons heavier are left out.", "These are the figures of the magnetic order that is given, and can change much with that order.", "The remaining notes are on the crystal's structure and ground state.", "A non-collinear magnetic order, of which none was calculated, may be lower.", "r²SCAN can give a metal moments that are too large, or that the real one lacks, and can choose the wrong order."], "values": {"plasma_frequency_eV": 5.23, "rms_fermi_velocity_1e5_m_per_s": 8.34, "resistivity_times_mean_free_path_1e-16_ohm_m2": 15.8, "lowest_plasma_frequency_eV": 4.38, "highest_plasma_frequency_eV": 5.65, "resistivity_times_mean_free_path_along_best_axis_1e-16_ohm_m2": 13.8, "resistivity_times_mean_free_path_along_worst_axis_1e-16_ohm_m2": 22.1}, "structure": {"cell": {"a": 9.485, "b": 3.372, "c": 6.661, "beta": 110.95}, "sites": [["Mn", "2a", 0, 0, 0], ["Au", "4i", 0.3354, 0, 0.1761], ["Au", "4i", 0.3487, 0, 0.6644], ["Al", "2c", 0, 0, 0.5]], "relaxed_in": "r²SCAN", "starting_structure": "a guess, made by putting other elements into another crystal's structure, and relaxing or resizing it with learned potentials"}, "ground_state": {"method": "r²SCAN", "program": "dft", "energy_above_hull_meV_per_atom": 0, "magnetic_order": "antiferromagnetic"}, "notes_on_the_results": {"notes": ["The plasma frequency is 5.65 eV at 10° from [10−1], 5.56 along b and 4.38 at 11° from [101], with a root mean square of 5.23. On their own k-mesh, these sums have 0.25 states per eV and atom at the Fermi level.", "The resistivity times λ is 13.8 × 10⁻¹⁶ Ω m² at 3° from [10−1], 13.9 along b and 22.1 at 18° from [101], with a harmonic mean of 15.8."]}, "run_times": {"this_property": ["r²SCAN single point with band energies, 31 runs (12 atoms, 480 k-points, spin-polarised): from 34 s (bands at 112 k-points) to 67 s (bands at 433 k-points) on 16 vCPUs (AMD EPYC), summing to 25 min.", "BoltzTraP2, band interpolation and Boltzmann transport, 4 runs (12 atoms, 14 bands): from 14 s (112 irreducible k-points) to 35 s (2,225 irreducible k-points) on 4 vCPUs (Intel Xeon), summing to 84 s.", "BoltzTraP2, band interpolation and Boltzmann transport (12 atoms, 14 bands, 7,352 irreducible k-points): 2.5 min on 32 vCPUs (AMD EPYC).", "Together these used 8.0 vCPU-hours."]}}